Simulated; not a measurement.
{"material": "P-3m1 La₂O₂S(01-11) on Pnma YCuS₂(100)", "family": "junctions of semiconductors and insulators", "design": {"substrate": "YCuS2", "film": "La2O2S", "fit": 1}, "method": "One abrupt interface between two stoichiometric slabs in vacuum, at 0 K, with the film strained to the substrate. Indices are on the axes of each space group's standard setting. Each crystal was relaxed beforehand in r²SCAN+rVV10 in VASP. The learned potential PET-MAD ranked its faces and endings, and with D3 chose the arrangement, and but for magnetic metals and some other magnets set the film's thinning and inner displacements and each slab's far face, which DFT holds as they are. r²SCAN+rVV10 in our DFT code (PAW, 480 eV, dipole correction) relaxed up to 6 Å on each side of the interface, and the same atoms of each slab alone, for up to three pairs of endings. The values are those of the pair with the highest work of separation less the cost of its two cuts, which is the potential's less what the bare slabs gain in DFT. Band edges are those of the unstrained bulk crystals in HSE06, plus any spin–orbit shift from r²SCAN in VASP, lined up by the atoms' potentials in each slab's middle, and followed to the interface along any field there.", "check_against_measurements": {"summary": "The valence offsets were compared with published measurements on 103 pairs, whatever face was measured, and the conduction offsets on 40, many of them derived from measured gaps. They were 0.91 and 0.93 eV off (root mean square). Half of the valence offsets were within 0.38 eV, but 19 missed by over 1 eV, and the worst by 3.9 eV. Sorted afterwards, those with a face that is said to be made neutral by a partly filled plane, or with a warning of a field, did no better than predicting no change, and those with a gap of over 6 eV were about 1.2 eV off. The work and the dipole are unchecked. About a fifth of the library was added after this comparison: most of its magnets, ordered alloys and semimetals, every crystal of over 24 atoms, and those with Pr, Nd or a noble gas.", "properties": {"valence offset": {"bar": "missed, with a mean error in a change of 0.92 eV, against a bar of 0.35 and 1.76 for predicting no change", "least_change_taken_as_resolved": "0.95 eV"}, "conduction offset": {"bar": "missed, with a mean error in a change of 0.70 eV, against a bar of 0.35 and 1.42 for predicting no change", "least_change_taken_as_resolved": "0.95 eV"}}}, "warnings": ["Nothing tests how far the two crystals would react in time, or whether this interface could be grown. Other faces, endings or oxygen contents can give very different values."], "substrate": {"formula": "YCuS2", "space_group": "Pnma", "lattice_lengths_A": [13.398, 3.93, 6.229], "face": "(100)", "cells_in_the_ending": 1, "outer_planes_before_relaxing": "S, Y at 0.9 Å, CuS at 2.2 Å", "on_the_relaxed_bare_face": "each element's outermost atom lies at a depth of 0.0 Å for S, 1.0 Å for Y and 2.1 Å for Cu", "hse06_gap_eV": 2.65, "r2scan_rvv10_gap_without_spin_orbit_coupling_eV": 1.89, "spin_orbit_coupling_included": true, "bare_ionisation_energy_eV": 6.23, "bare_electron_affinity_eV": 3.57}, "film": {"formula": "La2O2S", "space_group": "P-3m1", "lattice_lengths_A": [4.042, 4.042, 6.931], "face": "(01-11)", "cells_in_the_ending": 1, "outer_planes_before_relaxing": "O, LaS at 0.8 Å, La at 1.1 Å, O at 1.8 Å", "on_the_relaxed_bare_face": "each element's outermost atom lies at a depth of 0.0 Å for O, 0.5 Å for La and 0.5 Å for S", "note": "The lattice lengths are the unstrained crystal's, and the bare levels the strained film's.", "hse06_gap_eV": 4.08, "r2scan_rvv10_gap_without_spin_orbit_coupling_eV": 3.34, "spin_orbit_coupling_included": true, "bare_ionisation_energy_eV": 5.66, "bare_electron_affinity_eV": 1.58}, "fit": "3 cells of La₂O₂S(01-11) on 4 of YCuS₂(100), with [1-101] along [021], in 97.9 Å² and 186 atoms; the film is strained by +2.7% and +1.2% in the plane and −1.1% along its normal", "values": {"valence_offset_eV": -1.25, "conduction_offset_eV": 0.18, "work_of_separation_J_per_m2": 0.83, "shortest_distance_across_A": 2.16, "interface_dipole_eV": -1.82, "alignment": "straddling (type I), with the lower conduction edge in YCuS₂ and the higher valence edge in YCuS₂"}, "standard_errors": {}, "definitions": {"valence_offset_eV": "The film's valence edge less the substrate's.", "conduction_offset_eV": "The film's conduction edge less the substrate's.", "work_of_separation_J_per_m2": "The energy to part the interface into two relaxed slabs, with the film still strained.", "shortest_distance_across_A": "The shortest distance between an atom of the substrate and one of the film.", "interface_dipole_eV": "How far joining raises the film's levels against the substrate's, from where a common vacuum level puts them."}, "search": ["the learned potential PET-MAD, with D3's dispersion, relaxed 32 placings, and has a work of separation of 0.88 J/m² for this one", "YCuS₂ ends, before relaxing and in one cell of its face, in S, Y at 0.9 Å, CuS at 2.2 Å", "La₂O₂S ends, before relaxing and in one cell of its face, in O, LaS at 0.8 Å, La at 1.1 Å, O at 1.8 Å"], "other_endings": [], "bonding": "shortest distance across 2.16 Å (O–Y, the film's atom first); contacts within 1.17 times their covalent radii and 0.7 Å of both atoms' shortest: O–Y 2.0 per nm² at 2.16–2.19 Å, La–S 4.1 per nm² at 2.76–2.96 Å, S–Y 2.0 per nm² at 3.08–3.33 Å", "structure": {"cell_A": [[7.86, 6.229, 0.0], [-7.86, 6.229, 0.0], [0.0, 0.0, 50.4]], "symbols": "S Y Cu S S Cu Y S S Y Cu S S Cu Y S S Y Cu S S Cu Y S S Y Cu S S Cu Y S S Y Cu S S Cu Y S S Y Cu S S Cu Y S S Y Cu S S Cu Y S S Y Cu S S Cu Y S S Y Cu S S Cu Y S S Y Cu S S Cu Y S S Y Cu S S Cu Y S S Y Cu S S Cu Y S O La S La O O La S La O O La S La O O La S La O O La S La O O La S La O O La S La O O La S La O O La S La O O La S La O O La S La O O La S La O O La S La O O La S La O O La S La O O La S La O O La S La O O La S La O", "substrate_atoms": 96, "positions_from_the_learned_potential_A": [[-0.98, 10.94, 6.58], [-2.94, 6.04, 7.64], [-0.97, 10.09, 8.69], [-0.98, 7.74, 8.79], [4.92, 4.64, 9.9], [-2.95, 8.54, 9.91], [6.88, 6.21, 11.12], [-2.95, 7.72, 12.05], [-0.98, 10.84, 13.28], [-2.95, 9.32, 14.23], [6.88, 5.46, 15.4], [-0.98, 7.8, 15.5], [4.91, 4.66, 16.53], [-2.95, 7.0, 16.64], [-0.98, 9.37, 17.81], [-2.95, 7.85, 18.75], [-0.98, 10.97, 19.98], [-2.96, 6.31, 20.9], [-1.08, 10.13, 22.11], [-1.0, 7.76, 22.19], [4.9, 4.77, 23.41], [-2.98, 8.63, 23.19], [6.85, 6.49, 24.56], [-3.06, 7.64, 25.22], [2.95, 4.71, 6.58], [-6.87, 6.04, 7.64], [2.96, 3.86, 8.69], [-4.91, 7.74, 8.79], [0.98, 4.64, 9.9], [0.98, 2.31, 9.91], [2.95, 6.21, 11.12], [0.98, 1.49, 12.05], [2.95, 4.61, 13.28], [0.98, 3.09, 14.23], [2.95, 5.46, 15.4], [-4.91, 7.8, 15.5], [0.98, 4.66, 16.53], [-6.88, 7.0, 16.64], [2.95, 3.14, 17.81], [0.98, 1.62, 18.75], [2.95, 4.74, 19.98], [-6.85, 6.28, 20.92], [2.95, 3.89, 22.11], [-4.92, 7.76, 22.15], [1.05, 4.73, 23.33], [1.06, 2.36, 23.3], [2.95, 6.5, 24.64], [1.19, 1.42, 25.39], [-4.91, 4.71, 6.58], [0.99, 6.04, 7.64], [2.96, 10.09, 8.69], [2.95, 7.74, 8.79], [0.98, 10.87, 9.9], [0.98, 8.54, 9.91], [-4.91, 6.21, 11.12], [0.98, 7.72, 12.05], [-4.91, 4.61, 13.28], [0.98, 9.32, 14.23], [-4.91, 5.46, 15.4], [2.95, 7.8, 15.5], [0.98, 10.89, 16.53], [0.98, 7.0, 16.64], [2.95, 9.37, 17.81], [0.98, 7.85, 18.75], [-4.91, 4.74, 19.98], [0.97, 6.26, 20.92], [2.8, 10.11, 22.06], [2.89, 7.79, 22.1], [0.88, 10.94, 23.26], [0.94, 8.6, 23.2], [-4.89, 5.75, 24.65], [0.83, 7.93, 25.37], [-0.98, 4.71, 6.58], [4.92, 6.04, 7.64], [-0.97, 3.86, 8.69], [-0.98, 1.51, 8.79], [-2.95, 4.64, 9.9], [4.91, 8.54, 9.91], [-0.98, 6.21, 11.12], [4.91, 7.72, 12.05], [-0.98, 4.61, 13.28], [-2.95, 3.09, 14.23], [-0.98, 5.46, 15.4], [-0.98, 1.57, 15.5], [-2.95, 4.66, 16.53], [4.91, 7.0, 16.64], [-0.98, 3.14, 17.81], [4.91, 7.85, 18.75], [-0.98, 4.74, 19.98], [4.91, 6.23, 20.92], [-0.85, 3.92, 22.11], [-0.91, 1.56, 22.14], [-2.9, 4.73, 23.11], [-2.95, 2.43, 22.77], [-1.02, 6.16, 24.54], [4.96, 8.2, 24.97], [2.15, 8.76, 43.82], [1.09, 10.83, 43.34], [-1.32, 8.76, 43.28], [4.27, 8.75, 42.93], [-4.62, 4.6, 42.21], [0.56, 10.83, 41.03], [-0.53, 8.76, 40.34], [-2.84, 2.52, 40.12], [-5.15, 4.61, 39.92], [1.64, 8.76, 39.25], [-1.01, 8.74, 37.96], [-2.11, 2.51, 37.23], [-4.42, 4.6, 37.06], [1.14, 8.77, 36.89], [0.04, 10.84, 36.16], [-2.61, 2.51, 34.87], [-3.71, 4.58, 34.14], [1.84, 8.75, 33.96], [-0.46, 10.84, 33.8], [-1.56, 4.61, 33.07], [-4.16, 4.54, 31.79], [2.62, 8.76, 31.04], [0.29, 10.82, 30.88], [-1.99, 4.59, 30.74], [-3.04, 2.56, 29.88], [2.19, 8.8, 28.64], [1.01, 10.8, 27.93], [6.55, 6.53, 27.61], [4.26, 8.81, 27.54], [-4.77, 4.79, 26.62], [2.15, 4.6, 43.82], [1.09, 6.68, 43.34], [-1.32, 4.6, 43.28], [4.27, 4.6, 42.93], [3.24, 6.68, 42.21], [0.56, 6.68, 41.03], [-0.53, 4.6, 40.34], [5.02, 4.6, 40.12], [2.71, 6.68, 39.92], [1.64, 4.61, 39.25], [-1.01, 4.58, 37.96], [5.75, 4.58, 37.23], [3.44, 6.68, 37.06], [1.14, 4.61, 36.89], [0.04, 6.69, 36.16], [5.25, 4.58, 34.87], [4.15, 6.66, 34.14], [1.84, 4.6, 33.96], [-0.46, 6.69, 33.8], [6.3, 6.69, 33.07], [3.69, 6.74, 31.76], [2.58, 4.62, 31.08], [0.29, 6.69, 30.9], [5.85, 6.69, 30.69], [4.74, 4.66, 30.06], [2.02, 4.71, 28.81], [1.04, 6.7, 28.02], [-1.23, 8.8, 28.02], [4.3, 4.49, 27.76], [3.15, 6.39, 26.81], [-5.71, 6.68, 43.82], [1.09, 2.53, 43.34], [6.54, 6.68, 43.28], [-3.59, 6.68, 42.93], [-4.62, 8.75, 42.21], [0.56, 2.53, 41.03], [-0.53, 0.45, 40.34], [-2.84, 6.68, 40.12], [2.71, 2.53, 39.92], [-6.22, 6.69, 39.25], [6.85, 6.66, 37.96], [-2.11, 6.66, 37.23], [-4.42, 8.75, 37.06], [-6.72, 6.69, 36.89], [0.04, 2.53, 36.16], [-2.61, 6.66, 34.87], [-3.71, 8.74, 34.14], [-6.02, 6.68, 33.96], [-0.46, 2.54, 33.8], [-1.56, 8.76, 33.07], [-4.22, 8.75, 31.79], [-5.28, 6.64, 31.1], [0.27, 2.52, 30.88], [-2.03, 8.76, 30.75], [-3.06, 6.61, 30.14], [-5.81, 6.45, 28.82], [1.06, 2.51, 28.07], [-1.16, 4.76, 27.23], [-3.57, 6.71, 27.83], [-4.59, 8.73, 27.89]], "relaxed_positions_A": [[-0.98, 10.94, 6.58], [-2.94, 6.04, 7.64], [-0.97, 10.09, 8.69], [-0.98, 7.74, 8.79], [4.92, 4.64, 9.9], [-2.95, 8.54, 9.91], [6.88, 6.21, 11.12], [-2.95, 7.72, 12.05], [-0.98, 10.84, 13.28], [-2.95, 9.32, 14.23], [6.88, 5.46, 15.4], [-0.98, 7.8, 15.5], [4.91, 4.66, 16.53], [-2.95, 7.0, 16.64], [-0.98, 9.37, 17.81], [-2.95, 7.85, 18.75], [-0.98, 10.97, 19.98], [-2.97, 6.29, 20.9], [-1.07, 10.15, 22.12], [-1.01, 7.79, 22.15], [4.91, 4.79, 23.42], [-2.98, 8.67, 23.16], [6.86, 6.51, 24.57], [-3.06, 7.7, 25.22], [2.95, 4.71, 6.58], [-6.87, 6.04, 7.64], [2.96, 3.86, 8.69], [-4.91, 7.74, 8.79], [0.98, 4.64, 9.9], [0.98, 2.31, 9.91], [2.95, 6.21, 11.12], [0.98, 1.49, 12.05], [2.95, 4.61, 13.28], [0.98, 3.09, 14.23], [2.95, 5.46, 15.4], [-4.91, 7.8, 15.5], [0.98, 4.66, 16.53], [-6.88, 7.0, 16.64], [2.95, 3.14, 17.81], [0.98, 1.62, 18.75], [2.95, 4.74, 19.98], [-6.85, 6.27, 20.92], [2.94, 3.88, 22.11], [-4.91, 7.77, 22.15], [1.04, 4.74, 23.35], [1.06, 2.37, 23.27], [2.94, 6.52, 24.64], [1.19, 1.47, 25.38], [-4.91, 4.71, 6.58], [0.99, 6.04, 7.64], [2.96, 10.09, 8.69], [2.95, 7.74, 8.79], [0.98, 10.87, 9.9], [0.98, 8.54, 9.91], [-4.91, 6.21, 11.12], [0.98, 7.72, 12.05], [-4.91, 4.61, 13.28], [0.98, 9.32, 14.23], [-4.91, 5.46, 15.4], [2.95, 7.8, 15.5], [0.98, 10.89, 16.53], [0.98, 7.0, 16.64], [2.95, 9.37, 17.81], [0.98, 7.85, 18.75], [-4.91, 4.74, 19.98], [0.97, 6.25, 20.92], [2.81, 10.12, 22.06], [2.9, 7.81, 22.08], [0.88, 10.95, 23.28], [0.93, 8.61, 23.16], [-4.89, 5.8, 24.67], [0.83, 7.98, 25.35], [-0.98, 4.71, 6.58], [4.92, 6.04, 7.64], [-0.97, 3.86, 8.69], [-0.98, 1.51, 8.79], [-2.95, 4.64, 9.9], [4.91, 8.54, 9.91], [-0.98, 6.21, 11.12], [4.91, 7.72, 12.05], [-0.98, 4.61, 13.28], [-2.95, 3.09, 14.23], [-0.98, 5.46, 15.4], [-0.98, 1.57, 15.5], [-2.95, 4.66, 16.53], [4.91, 7.0, 16.64], [-0.98, 3.14, 17.81], [4.91, 7.85, 18.75], [-0.98, 4.74, 19.98], [4.91, 6.24, 20.93], [-0.83, 3.91, 22.11], [-0.91, 1.58, 22.13], [-2.9, 4.75, 23.13], [-2.95, 2.49, 22.75], [-1.02, 6.27, 24.47], [4.95, 8.21, 24.95], [2.21, 8.76, 43.86], [1.15, 10.84, 43.38], [-1.26, 8.76, 43.32], [4.32, 8.76, 42.98], [-4.56, 4.61, 42.25], [0.62, 10.84, 41.07], [-0.47, 8.76, 40.38], [-2.78, 2.53, 40.16], [-5.09, 4.61, 39.97], [1.7, 8.77, 39.29], [-0.96, 8.74, 38.0], [-2.05, 2.51, 37.27], [-4.36, 4.6, 37.1], [1.19, 8.77, 36.93], [0.1, 10.84, 36.2], [-2.55, 2.51, 34.91], [-3.65, 4.59, 34.18], [1.9, 8.76, 34.01], [-0.4, 10.85, 33.84], [-1.5, 4.62, 33.11], [-4.13, 4.54, 31.82], [2.64, 8.77, 31.07], [0.31, 10.82, 30.91], [-1.96, 4.6, 30.75], [-3.02, 2.56, 29.9], [2.2, 8.81, 28.66], [1.0, 10.81, 27.97], [6.55, 6.55, 27.64], [4.27, 8.83, 27.56], [-4.78, 4.81, 26.62], [2.21, 4.61, 43.86], [1.15, 6.68, 43.38], [-1.26, 4.61, 43.32], [4.32, 4.61, 42.98], [3.3, 6.68, 42.25], [0.62, 6.68, 41.07], [-0.47, 4.61, 40.38], [5.08, 4.61, 40.16], [2.77, 6.69, 39.97], [1.7, 4.62, 39.29], [-0.96, 4.59, 38.0], [5.81, 4.59, 37.27], [3.5, 6.68, 37.1], [1.19, 4.62, 36.93], [0.1, 6.69, 36.2], [5.31, 4.59, 34.91], [4.21, 6.66, 34.18], [1.9, 4.6, 34.01], [-0.4, 6.69, 33.84], [6.36, 6.69, 33.11], [3.72, 6.74, 31.8], [2.59, 4.62, 31.1], [0.32, 6.71, 30.92], [5.87, 6.69, 30.72], [4.76, 4.67, 30.07], [2.0, 4.73, 28.83], [1.02, 6.71, 28.02], [-1.23, 8.82, 28.02], [4.29, 4.51, 27.77], [3.12, 6.38, 26.79], [-5.65, 6.68, 43.86], [1.15, 2.53, 43.38], [6.6, 6.69, 43.32], [-3.54, 6.68, 42.98], [-4.56, 8.76, 42.25], [0.62, 2.53, 41.07], [-0.47, 0.45, 40.38], [-2.78, 6.68, 40.16], [2.77, 2.53, 39.97], [-6.16, 6.69, 39.29], [6.91, 6.67, 38.0], [-2.05, 6.66, 37.27], [-4.36, 8.76, 37.1], [-6.67, 6.69, 36.93], [0.1, 2.54, 36.2], [-2.55, 6.67, 34.91], [-3.65, 8.74, 34.18], [-5.96, 6.68, 34.01], [-0.4, 2.54, 33.84], [-1.5, 8.77, 33.11], [-4.18, 8.76, 31.84], [-5.26, 6.65, 31.13], [0.3, 2.52, 30.91], [-2.0, 8.77, 30.77], [-3.04, 6.62, 30.15], [-5.81, 6.46, 28.85], [1.04, 2.53, 28.09], [-1.22, 4.73, 27.41], [-3.57, 6.73, 27.84], [-4.6, 8.74, 27.92]], "largest_force_eV_per_A": 0.027}, "run_times": ["structure search with the learned potential PET-MAD and D3 (186 atoms): 220 s on 16 vCPUs (AMD EPYC).", "r²SCAN+rVV10 potentials and edges of a bulk crystal in our DFT code, 2 runs (5 to 16 atoms): 5 s each on 16 vCPUs (AMD EPYC).", "HSE06 band edges of a bulk crystal in our DFT code, 2 runs (5 to 16 atoms): 8 to 10 s each on 16 vCPUs (AMD EPYC).", "r²SCAN+rVV10 relaxation of a slab in our DFT code, 3 runs (90 to 186 atoms): 72 to 483 s each on 16 vCPUs (AMD EPYC, Intel Xeon).", "r²SCAN+rVV10 single point of a slab in our DFT code, 3 runs (90 to 186 atoms): 42 to 150 s each on 16 vCPUs (AMD EPYC)."]}